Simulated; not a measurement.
{"series": "Paramagnetic pairs with Ge on a site of Al in α-Al₂O₃, at the charge 0", "what_changes": "its partner (a small v is a vacancy)", "about": "These values are gathered from the members' own records, and the series may have further members that aren't given here. A pair of members is compared in the methods that have both. The methods disagree on it if two put it in opposite orders, each by more than any stated margin, and it's otherwise too close to tell if one is within that margin. Signs are counted likewise. A percentage is null where the mean size is within the margin. Agreement between methods doesn't show that they're right.", "quantities": [{"quantity": "the principal hyperfine coupling of ²⁷Al, for the shell and along the axis where it's largest in HSE06, in MHz", "methods_and_checks": ["These are calculated by DFT in VASP, in HSE06, a dielectric-dependent PBE0, r²SCAN and PBEsol, all at HSE06's static structure, with no spin–orbit coupling. Even in the hybrids, a small isotropic part can be off by tens of per cent or more for that reason, as each record's tests on radicals show. Each cell has one k-point. For the same spin density a coupling goes as 1/S. Against measured couplings, HSE06's median error in size was 7% for nuclei other than transition-metal guests' own, which passed our check, and 39% for those, which missed it: d³ and d⁵ ions were too small, and the d⁷ and d⁸ ions of Co, Ni and Cu too large."], "members": [{"member": "C_O, S = 1/2", "HSE06": 86.1, "DD-PBE0": 86.8, "r²SCAN": 81.3, "PBEsol": 86.3}, {"member": "Ga_Al, S = 1/2", "note": "never the lowest charge", "HSE06": 7.88, "DD-PBE0": 7.32, "r²SCAN": 7.97, "PBEsol": 10.1}, {"member": "La_Al, S = 1/2", "note": "never the lowest charge", "HSE06": -4.65, "DD-PBE0": -4.87, "r²SCAN": -4.59, "PBEsol": -4.05}, {"member": "O_i, S = 1/2", "note": "never the lowest charge", "HSE06": -31.1, "DD-PBE0": -33.6, "r²SCAN": -26.7, "PBEsol": -23.1}, {"member": "Y_Al, S = 1/2", "note": "never the lowest charge", "HSE06": 9.2, "DD-PBE0": 8.6, "r²SCAN": 9.43, "PBEsol": 11.5}, {"member": "v_Al, S = 1", "note": "another state is close", "HSE06": -12.7, "DD-PBE0": -13.0, "r²SCAN": -11.1, "PBEsol": -9.88}, {"member": "v_O, S = 1/2", "HSE06": 351.0, "DD-PBE0": 351.0, "r²SCAN": 360.0, "PBEsol": 340.0}], "agreement": {"margin": 1.0, "all methods": {"on_each_member's_sign": {"agree": 7, "disagree": 0}, "on_each_pair's_order": {"agree": 21, "disagree": 0}}, "DD-PBE0 against HSE06": {"on_each_member's_sign": {"agree": 7, "disagree": 0}, "on_each_pair's_order": {"agree": 21, "disagree": 0}, "mean_difference": -0.497, "mean_absolute_difference_as_percent_of_the_mean_size": 1.0, "mean_absolute_difference_in_changes_between_members_as_percent_of_their_mean_size": 0.8}, "r²SCAN against HSE06": {"on_each_member's_sign": {"agree": 7, "disagree": 0}, "on_each_pair's_order": {"agree": 21, "disagree": 0}, "mean_difference": 1.51, "mean_absolute_difference_as_percent_of_the_mean_size": 4.0, "mean_absolute_difference_in_changes_between_members_as_percent_of_their_mean_size": 3.8}, "PBEsol against HSE06": {"on_each_member's_sign": {"agree": 7, "disagree": 0}, "on_each_pair's_order": {"agree": 21, "disagree": 0}, "mean_difference": 0.734, "mean_absolute_difference_as_percent_of_the_mean_size": 5.4, "mean_absolute_difference_in_changes_between_members_as_percent_of_their_mean_size": 4.7}}}, {"quantity": "the principal hyperfine coupling of ¹⁷O, for the shell and along the axis where it's largest in HSE06, in MHz", "methods_and_checks": ["These are calculated by DFT in VASP, in HSE06, a dielectric-dependent PBE0, r²SCAN and PBEsol, all at HSE06's static structure, with no spin–orbit coupling. Even in the hybrids, a small isotropic part can be off by tens of per cent or more for that reason, as each record's tests on radicals show. Each cell has one k-point. For the same spin density a coupling goes as 1/S. Against measured couplings, HSE06's median error in size was 7% for nuclei other than transition-metal guests' own, which passed our check, and 39% for those, which missed it: d³ and d⁵ ions were too small, and the d⁷ and d⁸ ions of Co, Ni and Cu too large."], "members": [{"member": "C_O, S = 1/2", "HSE06": -38.5, "DD-PBE0": -39.0, "r²SCAN": -41.4, "PBEsol": -37.2}, {"member": "Ga_Al, S = 1/2", "note": "never the lowest charge", "HSE06": -174.0, "DD-PBE0": -179.0, "r²SCAN": -178.0, "PBEsol": -158.0}, {"member": "La_Al, S = 1/2", "note": "never the lowest charge", "HSE06": -188.0, "DD-PBE0": -193.0, "r²SCAN": -191.0, "PBEsol": -170.0}, {"member": "O_i, S = 1/2", "note": "never the lowest charge", "HSE06": -242.0, "DD-PBE0": -250.0, "r²SCAN": -266.0, "PBEsol": -210.0}, {"member": "Y_Al, S = 1/2", "note": "never the lowest charge", "HSE06": -166.0, "DD-PBE0": -171.0, "r²SCAN": -169.0, "PBEsol": -151.0}, {"member": "v_Al, S = 1", "note": "another state is close", "HSE06": -149.0, "DD-PBE0": -157.0, "r²SCAN": -157.0, "PBEsol": -106.0}, {"member": "v_O, S = 1/2", "HSE06": -116.0, "DD-PBE0": -120.0, "r²SCAN": -116.0, "PBEsol": -104.0}], "agreement": {"margin": 1.0, "all methods": {"on_each_member's_sign": {"agree": 7, "disagree": 0}, "on_each_pair's_order": {"agree": 21, "disagree": 0}}, "DD-PBE0 against HSE06": {"on_each_member's_sign": {"agree": 7, "disagree": 0}, "on_each_pair's_order": {"agree": 21, "disagree": 0}, "mean_difference": -5.07, "mean_absolute_difference_as_percent_of_the_mean_size": 3.3, "mean_absolute_difference_in_changes_between_members_as_percent_of_their_mean_size": 3.9}, "r²SCAN against HSE06": {"on_each_member's_sign": {"agree": 7, "disagree": 0}, "on_each_pair's_order": {"agree": 21, "disagree": 0}, "mean_difference": -6.41, "mean_absolute_difference_as_percent_of_the_mean_size": 4.2, "mean_absolute_difference_in_changes_between_members_as_percent_of_their_mean_size": 10.7}, "PBEsol against HSE06": {"on_each_member's_sign": {"agree": 7, "disagree": 0}, "on_each_pair's_order": {"agree": 21, "disagree": 0}, "mean_difference": 19.6, "mean_absolute_difference_as_percent_of_the_mean_size": 12.8, "mean_absolute_difference_in_changes_between_members_as_percent_of_their_mean_size": 21.6}}}]}